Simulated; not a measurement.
{"series": "Ordered monolayers: R = butyl; bare Pt(111); 5.00 molecules per nm²", "what_changes": "the head", "about": "These values are gathered from the members' own records, and the series may have further members that aren't given here. A pair of members is compared in the methods that have both. The methods disagree on it if two put it in opposite orders, each by more than any stated margin, and it's otherwise too close to tell if one is within that margin. Signs are counted likewise. A percentage is null where the mean size is within the margin. Agreement between methods doesn't show that they're right.", "quantities": [{"quantity": "the energy of the equation, per molecule, in eV", "methods_and_checks": ["Plane-wave PAW DFT in VASP 6.6.1, at 0 K with no vibrations. rev-vdW-DF2 relaxed the structures, and r²SCAN+rVV10, optB88-vdW and BEEF-vdW are single points on those. These calculations missed our marks against measured monolayers, as their changes of work function are off by 69 to 87%, mostly too negative, and their energies are unchecked. A second, harder search of 55 random layers found a packing over 0.1 eV lower for 3 of them, by up to 0.3 eV (16%). It moved their changes of work function, which depend strongly on the packing, by about 0.14 eV (12%) on average, and by up to 1.6 eV."], "members": [{"member": "R–COOH → RCOO* + ½ H₂", "note": "This layer is overcrowded: in rev-vdW-DF2 that of 4.28 per nm², at -0.64 eV a molecule, is lower even per area.", "rev-vdW-DF2": -0.52, "r²SCAN+rVV10": -0.66, "optB88-vdW": -0.71, "BEEF-vdW": -0.14}, {"member": "R–C≡CH → RCC* + ½ H₂", "rev-vdW-DF2": -1.51, "r²SCAN+rVV10": -1.78, "optB88-vdW": -1.48, "BEEF-vdW": -0.8}, {"member": "R–NH₂ → RNH₂*", "rev-vdW-DF2": -1.24, "r²SCAN+rVV10": -1.37, "optB88-vdW": -1.34, "BEEF-vdW": -0.72}, {"member": "R–OH → RO* + ½ H₂", "rev-vdW-DF2": 0.09, "r²SCAN+rVV10": 0.02, "optB88-vdW": -0.05, "BEEF-vdW": 0.48}, {"member": "R–PO(OH)₂ → RPO₃* + H₂", "rev-vdW-DF2": -0.07, "r²SCAN+rVV10": -0.3, "optB88-vdW": -0.26, "BEEF-vdW": 0.62}, {"member": "R–PO(OH)₂ → RPO₃H* + ½ H₂", "note": "One of the face's Pt has moved by 1.0 Å under the layer, and the values include that change of the face.", "rev-vdW-DF2": -1.05, "r²SCAN+rVV10": -1.31, "optB88-vdW": -1.33, "BEEF-vdW": -0.41}, {"member": "R–SH → RS* + ½ H₂", "rev-vdW-DF2": -1.73, "r²SCAN+rVV10": -1.88, "optB88-vdW": -1.78, "BEEF-vdW": -1.21}, {"member": "R–SO₃H → RSO₃* + ½ H₂", "note": "This layer is overcrowded: in rev-vdW-DF2 that of 4.28 per nm², at -0.78 eV a molecule, is lower even per area. One of the face's Pt has moved by 1.2 Å under the layer, and the values include that change of the face.", "rev-vdW-DF2": -0.66, "r²SCAN+rVV10": -0.94, "optB88-vdW": -0.95, "BEEF-vdW": -0.17}], "agreement": {"margin": 0.1, "all methods": {"on_each_member's_sign": {"agree": 6, "disagree": 1, "too_close_to_tell": 1}, "on_each_pair's_order": {"agree": 23, "disagree": 1, "too_close_to_tell": 4}}, "r²SCAN+rVV10 against rev-vdW-DF2": {"on_each_member's_sign": {"agree": 6, "disagree": 0, "too_close_to_tell": 2}, "on_each_pair's_order": {"agree": 26, "disagree": 0, "too_close_to_tell": 2}, "mean_difference": -0.191, "mean_absolute_difference_as_percent_of_the_mean_size": 22.3, "mean_absolute_difference_in_changes_between_members_as_percent_of_their_mean_size": 11.6}, "optB88-vdW against rev-vdW-DF2": {"on_each_member's_sign": {"agree": 6, "disagree": 0, "too_close_to_tell": 2}, "on_each_pair's_order": {"agree": 27, "disagree": 0, "too_close_to_tell": 1}, "mean_difference": -0.151, "mean_absolute_difference_as_percent_of_the_mean_size": 18.5, "mean_absolute_difference_in_changes_between_members_as_percent_of_their_mean_size": 16.5}, "BEEF-vdW against rev-vdW-DF2": {"on_each_member's_sign": {"agree": 6, "disagree": 0, "too_close_to_tell": 2}, "on_each_pair's_order": {"agree": 25, "disagree": 1, "too_close_to_tell": 2}, "mean_difference": 0.542, "mean_absolute_difference_as_percent_of_the_mean_size": 63.2, "mean_absolute_difference_in_changes_between_members_as_percent_of_their_mean_size": 18.9}}}, {"quantity": "the change of work function, in eV", "methods_and_checks": ["Plane-wave PAW DFT in VASP 6.6.1, at 0 K with no vibrations. rev-vdW-DF2 relaxed the structures, and r²SCAN+rVV10, optB88-vdW and BEEF-vdW are single points on those. These calculations missed our marks against measured monolayers, as their changes of work function are off by 69 to 87%, mostly too negative, and their energies are unchecked. A second, harder search of 55 random layers found a packing over 0.1 eV lower for 3 of them, by up to 0.3 eV (16%). It moved their changes of work function, which depend strongly on the packing, by about 0.14 eV (12%) on average, and by up to 1.6 eV."], "members": [{"member": "R–COOH → RCOO* + ½ H₂", "note": "This layer is overcrowded: in rev-vdW-DF2 that of 4.28 per nm², at -0.64 eV a molecule, is lower even per area.", "rev-vdW-DF2": -2.24, "r²SCAN+rVV10": -2.24, "optB88-vdW": -2.16, "BEEF-vdW": -2.03}, {"member": "R–C≡CH → RCC* + ½ H₂", "rev-vdW-DF2": -2.3, "r²SCAN+rVV10": -2.31, "optB88-vdW": -2.25, "BEEF-vdW": -2.16}, {"member": "R–NH₂ → RNH₂*", "rev-vdW-DF2": -3.66, "r²SCAN+rVV10": -3.71, "optB88-vdW": -3.64, "BEEF-vdW": -3.57}, {"member": "R–OH → RO* + ½ H₂", "rev-vdW-DF2": -1.31, "r²SCAN+rVV10": -1.23, "optB88-vdW": -1.26, "BEEF-vdW": -1.08}, {"member": "R–PO(OH)₂ → RPO₃* + H₂", "rev-vdW-DF2": -1.79, "r²SCAN+rVV10": -1.66, "optB88-vdW": -1.7, "BEEF-vdW": -1.56}, {"member": "R–PO(OH)₂ → RPO₃H* + ½ H₂", "note": "One of the face's Pt has moved by 1.0 Å under the layer, and the values include that change of the face.", "rev-vdW-DF2": -2.35, "r²SCAN+rVV10": -2.29, "optB88-vdW": -2.28, "BEEF-vdW": -2.15}, {"member": "R–SH → RS* + ½ H₂", "rev-vdW-DF2": -2.34, "r²SCAN+rVV10": -2.32, "optB88-vdW": -2.33, "BEEF-vdW": -2.15}, {"member": "R–SO₃H → RSO₃* + ½ H₂", "note": "This layer is overcrowded: in rev-vdW-DF2 that of 4.28 per nm², at -0.78 eV a molecule, is lower even per area. One of the face's Pt has moved by 1.2 Å under the layer, and the values include that change of the face.", "rev-vdW-DF2": -2.49, "r²SCAN+rVV10": -2.43, "optB88-vdW": -2.41, "BEEF-vdW": -2.27}], "agreement": {"margin": 0.3, "all methods": {"on_each_member's_sign": {"agree": 8, "disagree": 0}, "on_each_pair's_order": {"agree": 18, "disagree": 0, "too_close_to_tell": 10}}, "r²SCAN+rVV10 against rev-vdW-DF2": {"on_each_member's_sign": {"agree": 8, "disagree": 0}, "on_each_pair's_order": {"agree": 18, "disagree": 0, "too_close_to_tell": 10}, "mean_difference": 0.0363, "mean_absolute_difference_as_percent_of_the_mean_size": 2.2, "mean_absolute_difference_in_changes_between_members_as_percent_of_their_mean_size": 9.5}, "optB88-vdW against rev-vdW-DF2": {"on_each_member's_sign": {"agree": 8, "disagree": 0}, "on_each_pair's_order": {"agree": 18, "disagree": 0, "too_close_to_tell": 10}, "mean_difference": 0.0563, "mean_absolute_difference_as_percent_of_the_mean_size": 2.4, "mean_absolute_difference_in_changes_between_members_as_percent_of_their_mean_size": 4.8}, "BEEF-vdW against rev-vdW-DF2": {"on_each_member's_sign": {"agree": 8, "disagree": 0}, "on_each_pair's_order": {"agree": 18, "disagree": 0, "too_close_to_tell": 10}, "mean_difference": 0.189, "mean_absolute_difference_as_percent_of_the_mean_size": 8.2, "mean_absolute_difference_in_changes_between_members_as_percent_of_their_mean_size": 7.5}}}]}